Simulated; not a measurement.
{"formula": "CsLi2TaSe4", "space_group": "Ama2", "property": "Bader charges", "method": {"name": "r²SCAN+rVV10, with Bader's analysis of the density", "program": "our DFT code", "known_error": "In our tests on over 100 crystals, our DFT code's and VASP's mean charges of an element differed by 0.01 e in the median, and by about 0.3 e at most, in perchlorates, where our DFT code's match a calculation with all the electrons."}, "notes": ["Sites are numbered by element in the order of the structure's list, and are given only where an element's atoms differ by 0.05 e or more.", "A Bader charge is not an oxidation state: in a salt it's usually smaller, and in an alloy it also counts how the atoms share the space.", "Our own script averages the atoms' charges, and gives any maximum of the density on a bond between two like atoms of a non-metal or metalloid to those atoms.", "The values leave out spin–orbit coupling.", "The remaining notes are on the crystal's structure and ground state.", "The gap in r²SCAN+rVV10 is typically 20 to 30% too narrow, by our tests."], "values": {"mean_charges_e": {"Cs": 0.84, "Li": 0.88, "Ta": 1.77, "Se": -1.09}, "charges_of_unlike_sites_e": {"Se1": -1.03, "Se2": -1.15, "Se3": -1.1}, "mean_basin_volumes_Å3": {"Cs": 40.7, "Li": 3.8, "Ta": 16.1, "Se": 44.6}}, "structure": {"cell": {"a": 7.947, "b": 19.918, "c": 6.15}, "sites": [["Cs", "4b", 0.25, 0.1819, 0], ["Li", "4a", 0, 0, 0.3112], ["Li", "4b", 0.25, 0.3943, 0.2543], ["Ta", "4b", 0.25, 0.3829, 0.755], ["Se", "4b", 0.25, 0.2915, 0.5071], ["Se", "4b", 0.25, 0.4858, 0.5482], ["Se", "8c", 0.0057, 0.3823, 0.9841]], "relaxed_in": "r²SCAN+rVV10", "starting_structure": "a guess, made by putting other elements into another crystal's structure, and relaxing or resizing it with learned potentials"}, "ground_state": {"method": "r²SCAN+rVV10", "program": "our DFT code", "energy_above_hull_meV_per_atom": 10, "magnetic_order": "none"}, "run_times": {"this_property": ["Our DFT code, r²SCAN+rVV10 single point with Bader charges (16 atoms, 72 k-points): 99 s on 4 vCPUs (Intel Xeon)."]}}